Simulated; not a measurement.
{"formula": "Ca8P5Br", "space_group": "I-4", "property": "orbital make-up of the electronic states", "method": {"name": "r²SCAN, with Löwdin's projections of the states", "program": "our DFT code", "known_error": "In our tests on 61 crystals, our DFT code and VASP agreed within 0.05 eV on a centre and 1 point on a share nine times in ten, but another choice of orbitals often changes a share by 10 to 60% of itself, and typically moves a centre by 0.1 eV, or by 0.3 for an early metal's d and 0.7 for a metal's p."}, "notes": ["Our DFT code projects the states on free atoms' orbitals, made orthogonal by Löwdin's method, and our own script averages over energy, so counts and shares are approximate.", "A shell's centre is the mean energy of the middle 80% of its filled states, over all its element's atoms, and its marks are the means around their 10% and 90% points. Its count includes its share of the bonds, so a formally empty shell has one too.", "Energies are from the valence-band top, and states are counted down to −17 eV. A shell may have gaps between its marks, so its centre is a mean and needn't be a level. Weight in a distant band can pull a mark far out, and the centre too.", "The shares of the highest filled and the lowest empty state are means over any states that are degenerate with them. Those within 0.3 eV can differ, since a flatter band nearby can outweigh that state.", "The rest of the states lies in shells that aren't named, such as most elements' outer s, or in no orbital, as between the atoms. Most metals' empty p shells aren't projected on, so their neighbours' counts and shares take in part of that weight.", "The empty d shell of Ca is projected on for the shares, and not for the counts.", "The d shell of Ca is wide enough to take in part of the neighbours' states, so its weight in the filled states can be too high.", "These states are calculated without spin–orbit coupling, which would split Br 4p.", "The remaining notes are on the crystal's structure and ground state.", "The gap in r²SCAN is typically 20 to 30% too narrow, by our tests."], "structure": {"cell": {"a": 8.803, "c": 8.749}, "sites": [["Ca", "8g", 0.0691, 0.3081, 0.9292], ["Ca", "8g", 0.0736, 0.1671, 0.3085], ["P", "2a", 0, 0, 0], ["P", "8g", 0.1341, 0.248, 0.6194], ["Br", "2c", 0, 0.5, 0.25]], "relaxed_in": "r²SCAN", "starting_structure": "a guess, made by putting other elements into another crystal's structure, and relaxing or resizing it with learned potentials"}, "values": {"filled_shells": {"P 3p": {"electrons_per_atom": 5.0, "centre_eV": -1.33, "lower_mark_eV": -2.4, "upper_mark_eV": -0.5}, "Br 4p": {"electrons_per_atom": 5.7, "centre_eV": -5.33, "lower_mark_eV": -5.4, "upper_mark_eV": -4.7}}, "shares_within_0.3_eV_of_the_valence_band_top_percent": {"P 3p": 77, "Ca 3d": 19, "Br 4p": 1, "the rest": 3}, "shares_within_0.3_eV_of_the_conduction_band_bottom_percent": {"Ca 3d": 82, "P 3p": 3, "the rest": 14}, "shares_of_the_highest_filled_state_percent": {"P 3p": 81, "Ca 3d": 15, "Br 4p": 2, "the rest": 2}, "shares_of_the_lowest_empty_state_percent": {"Ca 3d": 80, "Br 4p": 2, "P 3p": 1, "the rest": 18}}, "ground_state": {"method": "r²SCAN", "program": "our DFT code", "energy_above_hull_meV_per_atom": 0, "magnetic_order": "none"}, "run_times": {"this_property": ["Our DFT code, r²SCAN single point with density of states, 2 runs (14 atoms, 4×4×4 k-mesh, 9×9×9 k-mesh for the density of states): 41 to 42 s each on 16 vCPUs (Intel Xeon).", "Of these, the runs added for the analysis of the shells (methods run: r²SCAN) used 11 vCPU-minutes.", "Of these, the runs added for the analysis of the band edges (methods run: r²SCAN) used 11 vCPU-minutes.", "A calculation may also rest on runs that weren't added for it."]}}